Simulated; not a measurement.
{"formula": "Y7RuBr12", "space_group": "R-3", "property": "plasma frequency and Fermi velocity", "method": {"name": "r²SCAN+rVV10", "program": "The DFT code and BoltzTraP2 26.3.1", "known_error": "In our tests on 28 metals, its plasma frequencies missed the measured ones by 13% in the median and were mostly too high, most of all in the magnets Fe and FeSn, at 1.7 and 2.6 times the measured."}, "notes": ["BoltzTraP2 interpolated the bands from 499 irreducible k-points. The sums over the Fermi surface are at 300 K, without spin–orbit coupling. The plasma frequency is Drude's, unscreened. All electrons are taken to have one mean free path λ, which isn't calculated. Correlations that make electrons heavier are left out.", "These are the figures of the magnetic order that is given, and can change much with that order.", "The remaining notes are on the crystal's structure and ground state.", "Without a U, r²SCAN+rVV10 can turn an insulating oxide or halide with moments into a metal.", "r²SCAN+rVV10 can give a metal moments that are too large, or that the real one lacks, and can choose the wrong order."], "structure": {"cell": {"a": 14.578, "c": 9.916}, "sites": [["Y", "3a", 0, 0, 0], ["Y", "18f", 0.0453, 0.1661, 0.3467], ["Ru", "3b", 0, 0, 0.5], ["Br", "18f", 0.0205, 0.5882, 0.1604], ["Br", "18f", 0.0505, 0.183, 0.8459]], "relaxed_in": "r²SCAN+rVV10", "starting_structure": "a guess, made by putting other elements into another crystal's structure, and relaxing or resizing it with learned potentials"}, "values": {"plasma_frequency_eV": 0.72, "rms_fermi_velocity_1e5_m_per_s": 1.81, "resistivity_times_mean_free_path_1e-16_ohm_m2": 177, "lowest_plasma_frequency_eV": 0.59, "highest_plasma_frequency_eV": 0.78, "resistivity_times_mean_free_path_along_best_axis_1e-16_ohm_m2": 153, "resistivity_times_mean_free_path_along_worst_axis_1e-16_ohm_m2": 256, "spin_polarisation_of_current_percent": -100}, "ground_state": {"method": "r²SCAN+rVV10", "program": "dft", "energy_above_hull_meV_per_atom": 13, "magnetic_order": "ferromagnetic"}, "notes_on_the_results": {"notes": ["The plasma frequency is 0.78 eV in the ab plane and 0.59 along c, with a root mean square of 0.72.", "The resistivity times λ is 153 × 10⁻¹⁶ Ω m² in the ab plane and 256 along c, with a harmonic mean of 177.", "The mean plasma frequency is 0.02 eV for the majority spin and 0.72 eV for the minority spin, which add in squares. In these sums the two spins have 0.00 and 0.19 states per eV and atom. With one relaxation time, the current's spin polarisation is 100%, in favour of the minority spin."]}, "run_times": {"this_property": ["r²SCAN+rVV10 single point with band energies, 7 runs (20 atoms, 162 k-points, spin-polarised): from 43 s (bands at 23 k-points) to 6.6 min (bands at 320 k-points) on 16 vCPUs (Intel Xeon), summing to 26 min.", "BoltzTraP2, band interpolation and Boltzmann transport, 4 runs (20 atoms, 12 bands): from 3 s (23 irreducible k-points) to 4 s (499 irreducible k-points) on 4 vCPUs (AMD EPYC), summing to 13 s.", "Together these used 6.9 vCPU-hours."]}}